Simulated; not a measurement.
{"formula": "Cs5At2Cl3", "space_group": "C2/m", "property": "orbital make-up of the electronic states", "method": {"name": "r²SCAN+rVV10, with Löwdin's projections of the states", "program": "our DFT code", "known_error": "In our tests on 61 crystals, our DFT code and VASP agreed within 0.05 eV on a centre and 1 point on a share nine times in ten, but another choice of orbitals often changes a share by 10 to 60% of itself, and typically moves a centre by 0.1 eV, or by 0.3 for an early metal's d and 0.7 for a metal's p."}, "notes": ["Our DFT code projects the states on free atoms' orbitals, made orthogonal by Löwdin's method, and our own script averages over energy, so counts and shares are approximate.", "A shell's centre is the mean energy of the middle 80% of its filled states, over all its element's atoms, and its marks are the means around their 10% and 90% points. Its count includes its share of the bonds, so a formally empty shell has one too.", "Energies are from the valence-band top, and states are counted down to −17 eV. A shell may have gaps between its marks, so its centre is a mean and needn't be a level. Weight in a distant band can pull a mark far out, and the centre too.", "The shares of the highest filled and the lowest empty state are means over any states that are degenerate with them. Those within 0.3 eV can differ, since a flatter band nearby can outweigh that state.", "The empty d shell of Cs isn't projected on, so the other atoms' shares take in part of that weight.", "These states are calculated without spin–orbit coupling, which would split At 6p and Cs 5p.", "The remaining notes are on the crystal's structure and ground state.", "Nearly all the compounds of At from which the hull is built are copies of like elements' compounds, so a missing competing phase is likelier than usual.", "Spin–orbit coupling, left out unless a result names it, is strong in At. In our r²SCAN tests it raised four astatides' formation energies by 0.2 eV per At atom, lowered KAtF₄'s by as much, and narrowed the astatides' gaps by up to 0.9 eV.", "The gap in r²SCAN+rVV10 is typically 20 to 30% too narrow, by our tests.", "With spin–orbit coupling a gap in r²SCAN+rVV10 is usually too narrow, so it needn't be nearer the real one than the gap without."], "caution": "Some of these results are doubtful; see the notes after them.", "values": {"filled_shells": {"Cs 5p": {"electrons_per_atom": 6.0, "centre_eV": -7.02, "lower_mark_eV": -7.2, "upper_mark_eV": -6.8}, "At 6p": {"electrons_per_atom": 5.7, "centre_eV": -0.35, "lower_mark_eV": -0.6, "upper_mark_eV": -0.2}, "Cl 3p": {"electrons_per_atom": 5.8, "centre_eV": -1.25, "lower_mark_eV": -1.5, "upper_mark_eV": -1.0}}, "shares_within_0.3_eV_of_the_valence_band_top_percent": {"At 6p": 95, "Cl 3p": 2, "the rest": 3}, "shares_within_0.3_eV_of_the_conduction_band_bottom_percent": {"At 6p": 1, "Cl 3p": 1, "the rest": 98}, "shares_of_the_highest_filled_state_percent": {"At 6p": 97, "Cl 3p": 1, "the rest": 2}, "shares_of_the_lowest_empty_state_percent": {"the rest": 100}}, "structure": {"cell": {"a": 18.274, "b": 5.133, "c": 12.956, "beta": 125.73}, "sites": [["Cs", "2a", 0, 0, 0], ["Cs", "4i", 0.0834, 0, 0.4128], ["Cs", "4i", 0.2996, 0, 0.1902], ["At", "4i", 0.3303, 0, 0.7298], ["Cl", "2d", 0, 0.5, 0.5], ["Cl", "4i", 0.1169, 0, 0.876]], "relaxed_in": "r²SCAN+rVV10", "starting_structure": "a guess, made by putting other elements into another crystal's structure, with its cell estimated from like compounds, by learned potentials and a fit to DFT's volumes"}, "ground_state": {"method": "r²SCAN+rVV10", "program": "our DFT code", "energy_above_hull_meV_per_atom": 61, "magnetic_order": "none"}, "notes_on_the_results": {"notes": ["The highest energy at which Cs 5p holds most of the states is −6.73 eV, and the next band begins 5.15 eV above that.", "The rest of the states lies in shells that aren't named, such as most elements' outer s, or in no orbital, as between the atoms. At the conduction-band bottom it is so large that the named shells are a poor description. Most metals' empty p shells aren't projected on, so their neighbours' counts and shares take in part of that weight."]}, "run_times": {"this_property": ["Our DFT code, r²SCAN+rVV10 single point with density of states (10 atoms, 6×6×6 k-mesh, 12×12×12 k-mesh for the density of states): 3.9 min on 16 vCPUs (Intel Xeon)."]}}